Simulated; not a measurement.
{"material": "I4/mcm TiSb₂(110) on P6₃mc AlN(11-20)", "family": "metals on semiconductors and insulators", "design": {"substrate": "AlN", "film": "TiSb2", "fit": 1}, "method": "One abrupt interface between two stoichiometric slabs in vacuum, at 0 K, with the film strained to the substrate. Indices are on the axes of each space group's standard setting. Each crystal was relaxed beforehand in r²SCAN+rVV10 in VASP. The learned potential PET-MAD ranked its faces and endings, and with D3 chose the arrangement, and but for magnetic metals and some other magnets set the film's thinning and inner displacements and each slab's far face, which DFT holds as they are. r²SCAN+rVV10 in our DFT code (PAW, 480 eV, dipole correction) relaxed up to 6 Å on each side of the interface, and the same atoms of each slab alone, for up to three pairs of endings. The values are those of the pair with the highest work of separation less the cost of its two cuts, which is the potential's less what the bare slabs gain in DFT. Band edges are those of the unstrained bulk crystals in HSE06, plus any spin–orbit shift from r²SCAN in VASP, lined up by the atoms' potentials in each slab's middle, and followed to the interface along any field there.", "check_against_measurements": {"summary": "The barriers were compared with published measurements on 249 pairs, whatever face was measured and with a pair's two barriers related by its measured gap, and were 0.45 eV off for electrons and 0.53 for holes (root mean square), with the largest misses on wide gaps. Their differences between two substrates under one metal beat predicting none, though for electrons only narrowly without the gaps of over 5 eV, but those between two metals on one substrate didn't: they were 0.44 eV off against 0.38, though 70% of those measured at 0.2 eV or more had the right sign. The works were compared with those of 62 pairs, mostly from liquid drops on ceramics or glass and then raised by 28% (the median by which the solid metals' calculated surface energies exceed their liquids' measured surface tensions), and were 0.76 J/m² too high on average, most of all on nitrides, SiC and diamond, and their differences were worse than predicting none (1.04 against 0.54 J/m²). The dipole is unchecked. Where two metals' barriers were calculated to differ by 0.65 eV or more, the measured difference was typically a third of that, so a ranking of metals is the calculation's, and may not hold in real contacts. The 25 electron barriers that were calculated at 0.6 eV or less, with 1.5 eV or more for holes, were 0.5 eV too low on average. About a fifth of the library was added after this comparison: most of its magnets, ordered alloys and semimetals, every crystal of over 24 atoms, and those with Pr, Nd or a noble gas. Eleven electron barriers with those metals, seven of them Cr's, were then 0.77 eV off, or 0.43 without Cr on BN, which was 2.2 eV too low. Three more were stopped unfinished.", "properties": {"electron barrier": {"bar": "missed, with an error in a change of substrate of 0.63 eV, against a bar of 0.40 and 1.31 for predicting no change", "least_change_taken_as_resolved": "0.65 eV"}, "hole barrier": {"bar": "missed, with an error in a change of substrate of 0.80 eV, against a bar of 0.40 and 1.71 for predicting no change", "least_change_taken_as_resolved": "0.8 eV"}}, "failed": {"a barrier's change between two metals on one substrate": "an error of 0.44 eV, against a bar of 0.40 and 0.38 for predicting no change", "work of separation": "an error in a change of 1.04 J/m², against a bar of 0.45 and 0.54 for predicting no change"}}, "known_limit": "Against measurements of liquid metals on crystals with a gap, this method's works of separation did worse than predicting no change. They are those of ideal, clean faces, and can be many times the measured ones, above all on diamond, SiC and nitrides.", "warnings": ["Nothing tests how far the two crystals would react in time, or whether this interface could be grown. Other faces, endings or oxygen contents can give very different values."], "caution": "Some of these results are doubtful; see the notes after them.", "substrate": {"formula": "AlN", "space_group": "P6_3mc", "lattice_lengths_A": [3.102, 3.102, 4.972], "face": "(11-20)", "cells_in_the_ending": 1, "outer_planes_before_relaxing": "Al₂N₂, Al₂N₂ at 1.6 Å", "on_the_relaxed_bare_face": "each element's outermost atom lies at a depth of 0.0 Å for N and 0.2 Å for Al", "hse06_gap_eV": 5.64, "r2scan_rvv10_gap_without_spin_orbit_coupling_eV": 4.88, "spin_orbit_coupling_included": false, "bare_ionisation_energy_eV": 6.84, "bare_electron_affinity_eV": 1.2}, "film": {"formula": "TiSb2", "space_group": "I4/mcm", "lattice_lengths_A": [6.677, 6.677, 5.785], "face": "(110)", "cells_in_the_ending": 1, "outer_planes_before_relaxing": "Sb, Ti₂ at 0.9 Å, Sb at 1.9 Å", "on_the_relaxed_bare_face": "each element's outermost atom lies at a depth of 0.0 Å for Sb and 1.1 Å for Ti", "note": "The lattice lengths are the unstrained crystal's, and the bare levels the strained film's.", "bare_work_function_eV": 4.62}, "fit": "2 cells of TiSb₂(110) on 2 of AlN(11-20), with [1-1-1] along [1-100], in 53.4 Å² and 132 atoms; the film is strained by +2.1% and −4.2% in the plane and +1.0% along its normal", "values": {"electron_barrier_eV": 2.64, "hole_barrier_eV": 3.0, "work_of_separation_J_per_m2": 1.2, "shortest_distance_across_A": 1.98, "interface_dipole_eV": 0.78}, "standard_errors": {}, "definitions": {"electron_barrier_eV": "The substrate's conduction edge less the Fermi level.", "hole_barrier_eV": "The Fermi level less the substrate's valence edge.", "work_of_separation_J_per_m2": "The energy to part the interface into two relaxed slabs, with the film still strained.", "shortest_distance_across_A": "The shortest distance between an atom of the substrate and one of the film.", "interface_dipole_eV": "How far joining raises the film's levels against the substrate's, from where a common vacuum level puts them."}, "search": ["the learned potential PET-MAD, with D3's dispersion, relaxed 32 placings of 2 pairs of endings, and has a work of separation of 1.21 J/m² for this one", "AlN ends, before relaxing and in one cell of its face, in Al₂N₂, Al₂N₂ at 1.6 Å", "TiSb₂ ends, before relaxing and in one cell of its face, in Sb, Ti₂ at 0.9 Å, Sb at 1.9 Å"], "other_endings": ["in the same DFT with TiSb₂ ending in Sb₂, Sb at 1.4 Å, Ti₂ at 2.4 Å, which ranks 0.54 J/m² behind: electron barrier 3.18 eV, hole barrier 2.46 eV, dipole +0.58 eV and work of separation 0.69 J/m², with a bare work function of 4.96 eV for TiSb₂ and Sb–N nearest across (its joined cell's furthest atom, of Sb, moved 1.14 Å)"], "bonding": "shortest distance across 1.98 Å (Ti–N, the film's atom first); contacts within 1.17 times their covalent radii and 0.7 Å of both atoms' shortest: Ti–N 3.7 per nm² at 1.98–2.07 Å, Sb–N 1.9 per nm² at 2.14 Å, Sb–Al 5.6 per nm² at 2.60–2.89 Å, Ti–Al 5.6 per nm² at 2.75–3.25 Å", "structure": {"cell_A": [[0.0, 5.372, 0.0], [-9.944, 0.0, 0.0], [0.0, 0.0, 44.8]], "symbols": "Al Al N N Al Al N N Al Al N N Al Al N N Al Al N N Al Al N N Al Al N N Al Al N N Al Al N N Al Al N N Al Al N N Al Al N N Al Al N N Al Al N N Al Al N N Al Al N N Al Al N N Al Al N N Al Al N N Al Al N N Al Al N N Al Al N N Al Al N N Al Al N N Sb Sb Sb Ti Ti Sb Sb Sb Sb Ti Ti Sb Sb Sb Sb Ti Ti Sb Sb Sb Sb Ti Ti Sb Sb Sb Sb Ti Ti Sb Sb Sb Sb Ti Ti Sb", "substrate_atoms": 96, "positions_from_the_learned_potential_A": [[-0.1, 0.73, 6.77], [-2.59, 4.64, 6.77], [-1.86, 0.9, 6.6], [-4.35, 4.48, 6.6], [-9.94, 3.57, 8.08], [-2.48, 1.8, 8.08], [-1.89, 3.58, 8.12], [-4.38, 1.79, 8.12], [-0.01, 0.89, 9.69], [-2.49, 4.48, 9.69], [-1.91, 0.91, 9.67], [-4.39, 4.47, 9.67], [-0.01, 3.58, 11.23], [-2.49, 1.79, 11.23], [-1.9, 3.58, 11.23], [-4.39, 1.79, 11.23], [-0.01, 0.9, 12.77], [-2.49, 4.48, 12.77], [-1.91, 0.9, 12.77], [-4.39, 4.48, 12.77], [-0.01, 3.58, 14.33], [-2.49, 1.79, 14.33], [-1.91, 3.58, 14.33], [-4.39, 1.79, 14.33], [-0.01, 0.9, 15.88], [-2.49, 4.48, 15.88], [-1.91, 0.9, 15.88], [-4.39, 4.48, 15.88], [-0.01, 3.58, 17.43], [-2.49, 1.79, 17.43], [-1.91, 3.58, 17.43], [-4.39, 1.79, 17.43], [-0.01, 0.89, 18.96], [-2.49, 4.48, 18.98], [-1.91, 0.89, 18.97], [-4.39, 4.48, 18.98], [-0.01, 3.57, 20.52], [-2.51, 1.8, 20.49], [-1.91, 3.58, 20.55], [-4.4, 1.81, 20.55], [-0.02, 0.9, 22.06], [-2.46, 4.49, 22.12], [-1.92, 0.89, 22.03], [-4.35, 4.52, 22.09], [-0.02, 3.52, 23.61], [-2.53, 1.88, 23.44], [-1.89, 3.57, 23.69], [-4.38, 1.85, 23.68], [-5.07, 0.73, 6.77], [-7.56, 4.64, 6.77], [-6.84, 0.9, 6.6], [-9.32, 4.48, 6.6], [-4.97, 3.57, 8.08], [-7.46, 1.8, 8.08], [-6.87, 3.58, 8.12], [-9.35, 1.79, 8.12], [-4.98, 0.89, 9.69], [-7.47, 4.48, 9.69], [-6.88, 0.91, 9.67], [-9.37, 4.47, 9.67], [-4.98, 3.58, 11.23], [-7.47, 1.79, 11.23], [-6.88, 3.58, 11.23], [-9.36, 1.79, 11.23], [-4.98, 0.9, 12.77], [-7.47, 4.48, 12.77], [-6.88, 0.9, 12.77], [-9.36, 4.48, 12.77], [-4.98, 3.58, 14.33], [-7.47, 1.79, 14.33], [-6.88, 3.58, 14.33], [-9.36, 1.79, 14.33], [-4.98, 0.9, 15.88], [-7.47, 4.48, 15.88], [-6.88, 0.9, 15.88], [-9.36, 4.48, 15.88], [-4.98, 3.58, 17.43], [-7.47, 1.79, 17.43], [-6.88, 3.58, 17.43], [-9.36, 1.79, 17.43], [-4.98, 0.9, 18.97], [-7.47, 4.48, 18.96], [-6.87, 0.89, 18.97], [-9.37, 4.47, 18.99], [-4.98, 3.6, 20.52], [-7.47, 1.78, 20.49], [-6.88, 3.57, 20.52], [-9.36, 1.78, 20.5], [-4.98, 0.91, 22.11], [-7.51, 4.47, 22.03], [-6.85, 0.84, 22.04], [-9.39, 4.49, 22.1], [-4.99, 3.6, 23.53], [-7.56, 1.76, 23.45], [-6.83, 3.48, 23.45], [-9.34, 1.83, 23.49], [-6.24, 2.08, 38.2], [-7.82, 4.66, 38.2], [-4.52, 4.71, 36.89], [-4.54, 2.02, 35.82], [-7.02, 0.67, 35.78], [-7.02, 3.36, 34.96], [-3.79, 3.45, 33.46], [-5.28, 0.58, 33.46], [-7.02, 3.36, 32.01], [-7.02, 0.68, 31.1], [-4.54, 2.02, 31.05], [-4.5, 4.72, 30.2], [-6.16, 2.16, 28.71], [-7.66, 4.64, 28.77], [-4.49, 4.63, 26.2], [-4.47, 1.92, 25.75], [-6.97, 0.78, 26.49], [-7.2, 3.49, 25.57], [-1.27, 4.76, 38.2], [-2.85, 1.97, 38.2], [-9.49, 2.02, 36.89], [-9.51, 4.71, 35.82], [-2.05, 3.36, 35.78], [-2.05, 0.68, 34.96], [-8.76, 0.77, 33.46], [-0.31, 3.26, 33.46], [-2.05, 0.67, 32.01], [-2.05, 3.36, 31.1], [-9.51, 4.7, 31.05], [-9.54, 2.01, 30.17], [-1.45, 4.74, 28.69], [-2.9, 1.88, 28.59], [-9.48, 2.06, 27.24], [-9.45, 4.73, 26.58], [-1.88, 3.41, 25.91], [-1.66, 0.7, 25.59]], "relaxed_positions_A": [[-0.1, 0.73, 6.77], [-2.59, 4.64, 6.77], [-1.86, 0.9, 6.6], [-4.35, 4.48, 6.6], [-9.94, 3.57, 8.08], [-2.48, 1.8, 8.08], [-1.89, 3.58, 8.12], [-4.38, 1.79, 8.12], [-0.01, 0.89, 9.69], [-2.49, 4.48, 9.69], [-1.91, 0.91, 9.67], [-4.39, 4.47, 9.67], [-0.01, 3.58, 11.23], [-2.49, 1.79, 11.23], [-1.9, 3.58, 11.23], [-4.39, 1.79, 11.23], [-0.01, 0.9, 12.77], [-2.49, 4.48, 12.77], [-1.91, 0.9, 12.77], [-4.39, 4.48, 12.77], [-0.01, 3.58, 14.33], [-2.49, 1.79, 14.33], [-1.91, 3.58, 14.33], [-4.39, 1.79, 14.33], [-0.01, 0.9, 15.88], [-2.49, 4.48, 15.88], [-1.91, 0.9, 15.88], [-4.39, 4.48, 15.88], [-0.01, 3.58, 17.43], [-2.49, 1.79, 17.43], [-1.91, 3.58, 17.43], [-4.39, 1.79, 17.43], [-0.0, 0.89, 18.97], [-2.49, 4.48, 18.98], [-1.91, 0.89, 18.97], [-4.39, 4.48, 18.98], [-0.0, 3.56, 20.54], [-2.5, 1.79, 20.5], [-1.9, 3.58, 20.54], [-4.39, 1.8, 20.55], [0.01, 0.9, 22.09], [-2.45, 4.49, 22.1], [-1.9, 0.89, 22.04], [-4.34, 4.51, 22.08], [0.07, 3.53, 23.66], [-2.5, 1.84, 23.48], [-1.85, 3.58, 23.66], [-4.36, 1.87, 23.65], [-5.07, 0.73, 6.77], [-7.56, 4.64, 6.77], [-6.84, 0.9, 6.6], [-9.32, 4.48, 6.6], [-4.97, 3.57, 8.08], [-7.46, 1.8, 8.08], [-6.87, 3.58, 8.12], [-9.35, 1.79, 8.12], [-4.98, 0.89, 9.69], [-7.47, 4.48, 9.69], [-6.88, 0.91, 9.67], [-9.37, 4.47, 9.67], [-4.98, 3.58, 11.23], [-7.47, 1.79, 11.23], [-6.88, 3.58, 11.23], [-9.36, 1.79, 11.23], [-4.98, 0.9, 12.77], [-7.47, 4.48, 12.77], [-6.88, 0.9, 12.77], [-9.36, 4.48, 12.77], [-4.98, 3.58, 14.33], [-7.47, 1.79, 14.33], [-6.88, 3.58, 14.33], [-9.36, 1.79, 14.33], [-4.98, 0.9, 15.88], [-7.47, 4.48, 15.88], [-6.88, 0.9, 15.88], [-9.36, 4.48, 15.88], [-4.98, 3.58, 17.43], [-7.47, 1.79, 17.43], [-6.88, 3.58, 17.43], [-9.36, 1.79, 17.43], [-4.98, 0.9, 18.99], [-7.47, 4.47, 18.98], [-6.88, 0.89, 18.98], [-9.37, 4.47, 18.99], [-4.98, 3.59, 20.53], [-7.47, 1.77, 20.54], [-6.87, 3.57, 20.52], [-9.36, 1.78, 20.51], [-4.98, 0.91, 22.12], [-7.5, 4.45, 22.06], [-6.85, 0.83, 22.08], [-9.38, 4.48, 22.1], [-5.01, 3.61, 23.53], [-7.53, 1.65, 23.64], [-6.85, 3.46, 23.5], [-9.34, 1.81, 23.53], [-6.31, 2.18, 38.4], [-7.89, 4.77, 38.4], [-4.59, 4.82, 37.09], [-4.61, 2.13, 36.02], [-7.09, 0.78, 35.98], [-7.09, 3.47, 35.15], [-3.86, 3.56, 33.66], [-5.35, 0.68, 33.66], [-7.09, 3.47, 32.21], [-7.09, 0.78, 31.3], [-4.61, 2.12, 31.25], [-4.57, 4.83, 30.44], [-6.27, 2.22, 28.88], [-7.72, 4.75, 28.89], [-4.55, 4.68, 26.17], [-4.52, 2.0, 25.71], [-6.96, 0.9, 26.55], [-7.27, 3.63, 25.59], [-1.34, 4.87, 38.4], [-2.91, 2.08, 38.4], [-9.56, 2.13, 37.09], [-9.58, 4.82, 36.02], [-2.12, 3.47, 35.98], [-2.12, 0.78, 35.15], [-8.83, 0.87, 33.66], [-0.38, 3.37, 33.66], [-2.12, 0.78, 32.21], [-2.12, 3.47, 31.3], [-9.58, 4.81, 31.25], [-9.62, 2.09, 30.3], [-1.38, 4.89, 28.93], [-2.95, 2.02, 28.92], [-9.5, 2.2, 27.3], [-9.51, 4.87, 26.59], [-1.9, 3.6, 25.64], [-1.85, 0.88, 25.81]], "largest_force_eV_per_A": 0.067}, "notes_on_the_results": {"warnings": ["The joined cell has rearranged, moving an atom of Sb in TiSb₂ by 1.3 Å, and another search could end elsewhere."]}, "run_times": ["structure search with the learned potential PET-MAD and D3 (132 atoms): 265 s on 16 vCPUs (AMD EPYC).", "r²SCAN+rVV10 potentials and edges of a bulk crystal in our DFT code (4 atoms): 4 s on 16 vCPUs (AMD EPYC).", "HSE06 band edges of a bulk crystal in our DFT code (4 atoms): 8 s on 16 vCPUs (Intel Xeon).", "r²SCAN+rVV10 relaxation of a slab in our DFT code, 5 runs (36 to 132 atoms): 41 to 369 s each on 16 vCPUs (AMD EPYC).", "r²SCAN+rVV10 single point of a slab in our DFT code, 5 runs (36 to 132 atoms): 40 to 296 s each on 16 vCPUs (AMD EPYC, Intel Xeon)."]}